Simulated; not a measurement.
{"series": "Wet etching by F⁻ with NH₄⁺, with 3 further water molecules: Si(NH₂)–NHSiH₃, with NH₂ or NHSiH₃ on the centre", "what_changes": "the number of NHSiH₃ groups on the centre", "about": "These values are gathered from the members' own records, and the series may have further members that aren't given here. A pair of members is compared in the methods that have both. The methods disagree on it if two put it in opposite orders, each by more than any stated margin, and it's otherwise too close to tell if one is within that margin. Signs are counted likewise. A percentage is null where the mean size is within the margin. Agreement between methods doesn't show that they're right.", "quantities": [{"quantity": "the free-energy barrier at 25 °C, in kJ/mol, as the largest rise from the separate reactants, their complex or an intermediate", "methods_and_checks": ["Each cluster is a free molecule, whose name gives the bond that breaks after a dash, or as atoms 1 and 2 of its SMILES, and one step's rate isn't a film's etch rate. The functionals' values are def2-TZVPD single points by PySCF 2.15.1, in SMD water unless another continuum is named, on B3LYP-D4's structures, which a learned potential proposed, and with B3LYP-D4's vibrations. Any CCSD(T) is Psi4 1.11's DLPNO, with MP2's correction to the basis limit and ωB97M-V's solvation. The separate reactants are the cluster alone, and the etchant with its waters, each at 1 mol/L but for water, which is pure. Every method's barrier is along the path whose top is the lowest found by ωB97M-V, though it may start from a minimum beside that path, and every method's highest free energy is on that same path, which needn't be the lowest by the other methods. These calculations missed their check against measurements. ωB97M-V's barriers are 13 kJ/mol (17%) off on average for molecules in water, and order 49 of 53 clearly different pairs rightly, but its differences are about as far off as the measured ones are large. Against films' etch rates it's 27 kJ/mol (30%) off for Si, Ge and their compounds, and 44 (54%) too low for metals' oxides. It orders only 24 of 35 clear pairs of films rightly, and wrongly makes nitride faster than silica in dilute HF, and Ge slower than Si in H₂O₂.", "The etchant's parts start together, and the cost of bringing them together from a dilute bath is left out."], "members": [{"member": "Si(NH₂)₃–NHSiH₃", "note": "Associative. Its zero leaves out the coming together of F⁻ and NH₄⁺ from a dilute bath, whose free energy is −6 kJ/mol by ωB97M-V at 1 mol/L, from three waters round each.", "ωB97M-V": 68.6, "PBE0-D3(BJ)": 61.0, "r²SCAN-D4": 58.1, "LC-ωPBE-D3(BJ)": 71.9, "ωB97M-V in C-PCM": 66.2}, {"member": "Si(NHSiH₃)(NH₂)₂–NHSiH₃", "note": "Associative. Its zero leaves out the coming together of F⁻ and NH₄⁺ from a dilute bath, whose free energy is −6 kJ/mol by ωB97M-V at 1 mol/L, from three waters round each.", "ωB97M-V": 60.1, "PBE0-D3(BJ)": 57.4, "r²SCAN-D4": 54.1, "LC-ωPBE-D3(BJ)": 61.9, "ωB97M-V in C-PCM": 65.5}, {"member": "Si(NHSiH₃)₂(NH₂)–NHSiH₃", "note": "Associative. Its zero leaves out the coming together of F⁻ and NH₄⁺ from a dilute bath, whose free energy is −6 kJ/mol by ωB97M-V at 1 mol/L, from three waters round each.", "ωB97M-V": 59.1, "PBE0-D3(BJ)": 60.8, "r²SCAN-D4": 58.1, "LC-ωPBE-D3(BJ)": 63.4, "ωB97M-V in C-PCM": 61.1}], "agreement": {"margin": 4.0, "all methods": {"on_each_member's_sign": {"agree": 3, "disagree": 0}, "on_each_pair's_order": {"agree": 0, "disagree": 0, "too_close_to_tell": 3}}, "PBE0-D3(BJ) against ωB97M-V": {"on_each_member's_sign": {"agree": 3, "disagree": 0}, "on_each_pair's_order": {"agree": 0, "disagree": 0, "too_close_to_tell": 3}, "mean_difference": -2.87, "mean_absolute_difference_as_percent_of_the_mean_size": 6.4, "mean_absolute_difference_in_changes_between_members_as_percent_of_their_mean_size": 97.9}, "r²SCAN-D4 against ωB97M-V": {"on_each_member's_sign": {"agree": 3, "disagree": 0}, "on_each_pair's_order": {"agree": 0, "disagree": 0, "too_close_to_tell": 3}, "mean_difference": -5.83, "mean_absolute_difference_as_percent_of_the_mean_size": 9.3, "mean_absolute_difference_in_changes_between_members_as_percent_of_their_mean_size": 100.0}, "LC-ωPBE-D3(BJ) against ωB97M-V": {"on_each_member's_sign": {"agree": 3, "disagree": 0}, "on_each_pair's_order": {"agree": 2, "disagree": 0, "too_close_to_tell": 1}, "mean_difference": 3.13, "mean_absolute_difference_as_percent_of_the_mean_size": 5.0, "mean_absolute_difference_in_changes_between_members_as_percent_of_their_mean_size": 26.3}, "ωB97M-V in C-PCM against ωB97M-V": {"on_each_member's_sign": {"agree": 3, "disagree": 0}, "on_each_pair's_order": {"agree": 1, "disagree": 0, "too_close_to_tell": 2}, "mean_difference": 1.67, "mean_absolute_difference_as_percent_of_the_mean_size": 5.2, "mean_absolute_difference_in_changes_between_members_as_percent_of_their_mean_size": 82.1}}}, {"quantity": "the path's highest free energy above the separate reactants at 25 °C, in kJ/mol", "methods_and_checks": ["Each cluster is a free molecule, whose name gives the bond that breaks after a dash, or as atoms 1 and 2 of its SMILES, and one step's rate isn't a film's etch rate. The functionals' values are def2-TZVPD single points by PySCF 2.15.1, in SMD water unless another continuum is named, on B3LYP-D4's structures, which a learned potential proposed, and with B3LYP-D4's vibrations. Any CCSD(T) is Psi4 1.11's DLPNO, with MP2's correction to the basis limit and ωB97M-V's solvation. The separate reactants are the cluster alone, and the etchant with its waters, each at 1 mol/L but for water, which is pure. Every method's barrier is along the path whose top is the lowest found by ωB97M-V, though it may start from a minimum beside that path, and every method's highest free energy is on that same path, which needn't be the lowest by the other methods. These calculations missed their check against measurements. ωB97M-V's barriers are 13 kJ/mol (17%) off on average for molecules in water, and order 49 of 53 clearly different pairs rightly, but its differences are about as far off as the measured ones are large. Against films' etch rates it's 27 kJ/mol (30%) off for Si, Ge and their compounds, and 44 (54%) too low for metals' oxides. It orders only 24 of 35 clear pairs of films rightly, and wrongly makes nitride faster than silica in dilute HF, and Ge slower than Si in H₂O₂.", "The etchant's parts start together, and the cost of bringing them together from a dilute bath is left out."], "members": [{"member": "Si(NH₂)₃–NHSiH₃", "ωB97M-V": 68.6, "PBE0-D3(BJ)": 61.0, "r²SCAN-D4": 58.1, "LC-ωPBE-D3(BJ)": 71.9, "ωB97M-V in C-PCM": 66.1}, {"member": "Si(NHSiH₃)(NH₂)₂–NHSiH₃", "ωB97M-V": 60.1, "PBE0-D3(BJ)": 57.4, "r²SCAN-D4": 54.1, "LC-ωPBE-D3(BJ)": 61.9, "ωB97M-V in C-PCM": 61.5}, {"member": "Si(NHSiH₃)₂(NH₂)–NHSiH₃", "ωB97M-V": 59.1, "PBE0-D3(BJ)": 60.8, "r²SCAN-D4": 58.1, "LC-ωPBE-D3(BJ)": 63.4, "ωB97M-V in C-PCM": 61.1}], "agreement": {"margin": 4.0, "all methods": {"on_each_member's_sign": {"agree": 3, "disagree": 0}, "on_each_pair's_order": {"agree": 0, "disagree": 0, "too_close_to_tell": 3}}, "PBE0-D3(BJ) against ωB97M-V": {"on_each_member's_sign": {"agree": 3, "disagree": 0}, "on_each_pair's_order": {"agree": 0, "disagree": 0, "too_close_to_tell": 3}, "mean_difference": -2.87, "mean_absolute_difference_as_percent_of_the_mean_size": 6.4, "mean_absolute_difference_in_changes_between_members_as_percent_of_their_mean_size": 97.9}, "r²SCAN-D4 against ωB97M-V": {"on_each_member's_sign": {"agree": 3, "disagree": 0}, "on_each_pair's_order": {"agree": 0, "disagree": 0, "too_close_to_tell": 3}, "mean_difference": -5.83, "mean_absolute_difference_as_percent_of_the_mean_size": 9.3, "mean_absolute_difference_in_changes_between_members_as_percent_of_their_mean_size": 100.0}, "LC-ωPBE-D3(BJ) against ωB97M-V": {"on_each_member's_sign": {"agree": 3, "disagree": 0}, "on_each_pair's_order": {"agree": 2, "disagree": 0, "too_close_to_tell": 1}, "mean_difference": 3.13, "mean_absolute_difference_as_percent_of_the_mean_size": 5.0, "mean_absolute_difference_in_changes_between_members_as_percent_of_their_mean_size": 26.3}, "ωB97M-V in C-PCM against ωB97M-V": {"on_each_member's_sign": {"agree": 3, "disagree": 0}, "on_each_pair's_order": {"agree": 2, "disagree": 0, "too_close_to_tell": 1}, "mean_difference": 0.3, "mean_absolute_difference_as_percent_of_the_mean_size": 3.1, "mean_absolute_difference_in_changes_between_members_as_percent_of_their_mean_size": 47.4}}}]}